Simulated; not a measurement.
{"series": "Adsorption of AlMe2(OiPr) on H-ended Si", "what_changes": "the face", "about": "These values are gathered from the members' own records, and the series may have further members that aren't given here. A pair of members is compared in the methods that have both. The methods disagree on it if two put it in opposite orders, each by more than any stated margin, and it's otherwise too close to tell if one is within that margin. Signs are counted likewise. A percentage is null where the mean size is within the margin. Agreement between methods doesn't show that they're right.", "quantities": [{"quantity": "adsorption energy, in eV", "methods_and_checks": ["Plane-wave PAW DFT, with one adsorbate in a periodic slab's cell. A learned potential proposed the poses, r²SCAN+rVV10 relaxed the best, and the other functionals took its lowest structure, which they relaxed again on metals and left as it was elsewhere, so another form may be lower in them. Each value is for the lowest structure found in which the adsorbate stays whole, counted from the clean slab and the free adsorbate, and is negative for binding. A member that reacted in every start, or in effect in its lowest structure, is missing. Reactions weren't searched for and no barrier was calculated, so a member with no remark on a lower product may be only metastable too. Members can also differ in their cell, as each one's coverage shows, and unlike surfaces in their slab's thickness and in how fully they're ended."], "members": [{"member": "Si(100)-(2×1), with one H on each dimer atom", "note": "0.8 per nm²; Al partly bonded to the surface's H at 2.07 Å; counted from the monomer, though its vapour can be largely dimers; the search also met a lower product of a reaction, at -1.02 eV in r²SCAN+rVV10; its class is unchecked against measurements", "r²SCAN+rVV10": -0.56, "rev-vdW-DF2": -0.53, "RPBE-D3": -0.49, "HSE06-D3": -0.69, "ωB97M-V": -0.65}, {"member": "Si(110), with one H on each top Si atom", "note": "0.8 per nm²; Al partly bonded to the surface's H at 2.21 Å; counted from the monomer, though its vapour can be largely dimers; its class is unchecked against measurements", "r²SCAN+rVV10": -0.54, "rev-vdW-DF2": -0.52, "RPBE-D3": -0.5, "HSE06-D3": -0.66, "ωB97M-V": -0.62}, {"member": "Si(111), with one H on each top Si atom", "note": "0.9 per nm²; Al partly bonded to the surface's H at 2.20 Å; counted from the monomer, though its vapour can be largely dimers; its class is unchecked against measurements", "r²SCAN+rVV10": -0.47, "rev-vdW-DF2": -0.48, "RPBE-D3": -0.47, "HSE06-D3": -0.64, "ωB97M-V": -0.56}], "agreement": {"margin": 0.05, "all methods": {"on_each_member's_sign": {"agree": 3, "disagree": 0}, "on_each_pair's_order": {"agree": 0, "disagree": 0, "too_close_to_tell": 3}}, "rev-vdW-DF2 against r²SCAN+rVV10": {"on_each_member's_sign": {"agree": 3, "disagree": 0}, "on_each_pair's_order": {"agree": 0, "disagree": 0, "too_close_to_tell": 3}, "mean_difference": 0.0133, "mean_absolute_difference_as_percent_of_the_mean_size": 3.8, "mean_absolute_difference_in_changes_between_members_as_percent_of_their_mean_size": 44.4}, "RPBE-D3 against r²SCAN+rVV10": {"on_each_member's_sign": {"agree": 3, "disagree": 0}, "on_each_pair's_order": {"agree": 0, "disagree": 0, "too_close_to_tell": 3}, "mean_difference": 0.0367, "mean_absolute_difference_as_percent_of_the_mean_size": 7.0, "mean_absolute_difference_in_changes_between_members_as_percent_of_their_mean_size": 77.8}, "HSE06-D3 against r²SCAN+rVV10": {"on_each_member's_sign": {"agree": 3, "disagree": 0}, "on_each_pair's_order": {"agree": 0, "disagree": 0, "too_close_to_tell": 3}, "mean_difference": -0.14, "mean_absolute_difference_as_percent_of_the_mean_size": 26.8, "mean_absolute_difference_in_changes_between_members_as_percent_of_their_mean_size": 55.6}, "ωB97M-V against r²SCAN+rVV10": {"on_each_member's_sign": {"agree": 3, "disagree": 0}, "on_each_pair's_order": {"agree": 2, "disagree": 0, "too_close_to_tell": 1}, "mean_difference": -0.0867, "mean_absolute_difference_as_percent_of_the_mean_size": 16.6, "mean_absolute_difference_in_changes_between_members_as_percent_of_their_mean_size": 11.1}}}]}